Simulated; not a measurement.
{"material": "P6₃mc CdS(11-20) on P-4m2 AlInAs₂(100) [zincblende (110)]", "family": "junctions of semiconductors and insulators", "design": {"substrate": "AlInAs2", "film": "CdS", "fit": 1}, "method": "One abrupt interface between two stoichiometric slabs in vacuum, at 0 K, with the film strained to the substrate. Indices are on the axes of each space group's standard setting. Each crystal was relaxed beforehand in r²SCAN+rVV10 in VASP. The learned potential PET-MAD ranked its faces and endings, and with D3 chose the arrangement, and but for magnetic metals and some other magnets set the film's thinning and inner displacements and each slab's far face, which DFT holds as they are. r²SCAN+rVV10 in our DFT code (PAW, 480 eV, dipole correction) relaxed up to 6 Å on each side of the interface, and the same atoms of each slab alone, for up to three pairs of endings. The values are those of the pair with the highest work of separation less the cost of its two cuts, which is the potential's less what the bare slabs gain in DFT. Band edges are those of the unstrained bulk crystals in HSE06, plus any spin–orbit shift from r²SCAN in VASP, lined up by the atoms' potentials in each slab's middle, and followed to the interface along any field there.", "check_against_measurements": {"summary": "The valence offsets were compared with published measurements on 103 pairs, whatever face was measured, and the conduction offsets on 40, many of them derived from measured gaps. They were 0.91 and 0.93 eV off (root mean square). Half of the valence offsets were within 0.38 eV, but 19 missed by over 1 eV, and the worst by 3.9 eV. Sorted afterwards, those with a face that is said to be made neutral by a partly filled plane, or with a warning of a field, did no better than predicting no change, and those with a gap of over 6 eV were about 1.2 eV off. The work and the dipole are unchecked. About a fifth of the library was added after this comparison: most of its magnets, ordered alloys and semimetals, every crystal of over 24 atoms, and those with Pr, Nd or a noble gas.", "properties": {"valence offset": {"bar": "missed, with a mean error in a change of 0.92 eV, against a bar of 0.35 and 1.76 for predicting no change", "least_change_taken_as_resolved": "0.95 eV"}, "conduction offset": {"bar": "missed, with a mean error in a change of 0.70 eV, against a bar of 0.35 and 1.42 for predicting no change", "least_change_taken_as_resolved": "0.95 eV"}}}, "warnings": ["Under this face, AlInAs₂'s ordered cell has planes with unlike shares of In and Al, where a random alloy's are alike. So its bare levels and the values belong to this ordering and ending, and needn't be the alloy's.", "AlInAs₂ is a small ordered cell, which stands for a crystal whose mixed atoms are usually disordered. Its gap and band edges may differ from a random one's by a few tenths of an eV.", "Nothing tests how far the two crystals would react in time, or whether this interface could be grown. Other faces, endings or oxygen contents can give very different values."], "caution": "Some of these results are doubtful; see the notes after them.", "substrate": {"formula": "AlInAs2", "space_group": "P-4m2", "lattice_lengths_A": [4.14, 4.14, 5.898], "face": "(100)", "cells_in_the_ending": 1, "outer_planes_before_relaxing": "AlAs, InAs at 2.1 Å", "on_the_relaxed_bare_face": "each element's outermost atom lies at a depth of 0.0 Å for As, 0.8 Å for Al and 2.2 Å for In", "hse06_gap_eV": 1.4, "r2scan_rvv10_gap_without_spin_orbit_coupling_eV": 1.22, "spin_orbit_coupling_included": true, "bare_ionisation_energy_eV": 5.44, "bare_electron_affinity_eV": 4.05}, "film": {"formula": "CdS", "space_group": "P6_3mc", "lattice_lengths_A": [4.149, 4.149, 6.761], "face": "(11-20)", "cells_in_the_ending": 1, "outer_planes_before_relaxing": "Cd₂S₂, Cd₂S₂ at 2.1 Å", "on_the_relaxed_bare_face": "each element's outermost atom lies at a depth of 0.0 Å for S and 0.6 Å for Cd", "note": "The lattice lengths are the unstrained crystal's, and the bare levels the strained film's.", "hse06_gap_eV": 2.19, "r2scan_rvv10_gap_without_spin_orbit_coupling_eV": 1.59, "spin_orbit_coupling_included": true, "bare_ionisation_energy_eV": 6.67, "bare_electron_affinity_eV": 4.48}, "fit": "3 cells of CdS(11-20) on 6 of AlInAs₂(100), with [1-100] along [011], in 146.5 Å² and 252 atoms; the film is strained by +0.6% and −0.1% in the plane and −0.1% along its normal", "values": {"valence_offset_eV": -1.37, "conduction_offset_eV": -0.57, "work_of_separation_J_per_m2": 0.85, "shortest_distance_across_A": 2.22, "interface_dipole_eV": -0.14, "alignment": "staggered (type II), with the lower conduction edge in CdS and the higher valence edge in AlInAs₂"}, "standard_errors": {}, "definitions": {"valence_offset_eV": "The film's valence edge less the substrate's.", "conduction_offset_eV": "The film's conduction edge less the substrate's.", "work_of_separation_J_per_m2": "The energy to part the interface into two relaxed slabs, with the film still strained.", "shortest_distance_across_A": "The shortest distance between an atom of the substrate and one of the film.", "interface_dipole_eV": "How far joining raises the film's levels against the substrate's, from where a common vacuum level puts them."}, "search": ["the learned potential PET-MAD, with D3's dispersion, relaxed 32 placings of 2 pairs of endings, and has a work of separation of 0.85 J/m² for this one", "AlInAs₂ ends, before relaxing and in one cell of its face, in AlAs, InAs at 2.1 Å", "CdS ends, before relaxing and in one cell of its face, in Cd₂S₂, Cd₂S₂ at 2.1 Å", "AlInAs₂'s indices are on its ordered cell's axes, and its (100) is the (110) face of its parent zincblende"], "other_endings": ["in the same DFT with AlInAs₂ ending in InAs, AlAs at 2.1 Å, which ranks 0.32 J/m² behind: valence offset −1.25 eV, conduction offset −0.46 eV, dipole +0.09 eV and work of separation 0.53 J/m², with a bare ionisation energy of 5.33 eV for AlInAs₂ and S–As nearest across (its joined cell's furthest atom, of Cd, moved 0.85 Å)"], "bonding": "shortest distance across 2.22 Å (S–Al, the film's atom first); contacts within 1.17 times their covalent radii and 0.7 Å of both atoms' shortest: S–Al 3.4 per nm² at 2.22–2.42 Å, S–As 0.7 per nm² at 2.30 Å, Cd–Al 1.4 per nm² at 2.51–2.95 Å, Cd–As 3.4 per nm² at 2.53–2.65 Å", "structure": {"cell_A": [[4.14, 5.898, 0.0], [-16.559, 11.796, 0.0], [0.0, 0.0, 56.0]], "symbols": "In As Al As In As Al As In As Al As In As Al As In As Al As In As Al As In As Al As In As Al As In As Al As In As Al As In As Al As In As Al As In As Al As In As Al As In As Al As In As Al As In As Al As In As Al As In As Al As In As Al As In As Al As In As Al As In As Al As In As Al As In As Al As In As Al As In As Al As In As Al As In As Al As In As Al As In As Al As In As Al As In As Al As In As Al As In As Al As In As Al As Cd Cd S S Cd Cd S S Cd Cd S S Cd Cd S S Cd Cd S S Cd Cd S S Cd Cd S S Cd Cd S S Cd Cd S S Cd Cd S S Cd Cd S S Cd Cd S S Cd Cd S S Cd Cd S S Cd Cd S S Cd Cd S S Cd Cd S S Cd Cd S S Cd Cd S S Cd Cd S S Cd Cd S S Cd Cd S S Cd Cd S S Cd Cd S S Cd Cd S S Cd Cd S S Cd Cd S S", "substrate_atoms": 144, "positions_from_the_learned_potential_A": [[-12.42, 11.36, 7.82], [-10.35, 15.87, 7.16], [-10.35, 14.74, 9.35], [-12.42, 13.4, 9.41], [-12.42, 11.78, 11.51], [-10.35, 16.06, 11.47], [-10.35, 14.75, 13.55], [-12.42, 13.4, 13.55], [-12.42, 11.8, 15.62], [-10.35, 16.09, 15.62], [-10.35, 14.75, 17.69], [-12.42, 13.4, 17.69], [-12.42, 11.8, 19.76], [-10.35, 16.09, 19.76], [-10.35, 14.75, 21.83], [-12.42, 13.4, 21.83], [-12.42, 11.8, 23.9], [-10.35, 16.09, 23.9], [-10.34, 14.75, 25.95], [-12.41, 13.41, 25.94], [-12.42, 11.83, 28.03], [-10.33, 16.11, 27.98], [-10.33, 14.78, 30.05], [-12.42, 13.46, 30.07], [-4.14, 11.36, 7.82], [-6.21, 9.97, 7.16], [-6.21, 8.85, 9.35], [-8.28, 7.5, 9.41], [-4.14, 11.78, 11.51], [-6.21, 10.16, 11.47], [-6.21, 8.85, 13.55], [-8.28, 7.5, 13.55], [-8.28, 5.9, 15.62], [-6.21, 10.2, 15.62], [-6.21, 8.85, 17.69], [-8.28, 7.5, 17.69], [-8.28, 5.9, 19.76], [-6.21, 10.2, 19.76], [-6.21, 8.85, 21.83], [-8.28, 7.5, 21.83], [-8.28, 5.9, 23.9], [-6.21, 10.2, 23.9], [-6.17, 8.91, 25.99], [-8.22, 7.55, 26.0], [-8.13, 6.09, 28.18], [-6.12, 10.47, 27.93], [-6.17, 9.24, 29.98], [-8.13, 7.74, 30.27], [-8.28, 11.36, 7.82], [-10.35, 9.97, 7.16], [-10.35, 8.85, 9.35], [-8.28, 13.4, 9.41], [-8.28, 11.78, 11.51], [-10.35, 10.16, 11.47], [-10.35, 8.85, 13.55], [-8.28, 13.4, 13.55], [-8.28, 11.8, 15.62], [-10.35, 10.2, 15.62], [-10.35, 8.85, 17.69], [-8.28, 13.4, 17.69], [-8.28, 11.8, 19.76], [-10.35, 10.2, 19.76], [-10.35, 8.85, 21.83], [-8.28, 13.4, 21.83], [-8.28, 11.8, 23.9], [-10.35, 10.2, 23.9], [-10.29, 8.91, 26.0], [-8.24, 13.48, 25.92], [-8.24, 12.02, 28.07], [-10.26, 10.34, 28.02], [-10.19, 9.08, 30.13], [-8.15, 13.64, 30.13], [-4.14, 5.46, 7.82], [-2.07, 9.97, 7.16], [-2.07, 8.85, 9.35], [-4.14, 7.5, 9.41], [-4.14, 5.88, 11.51], [-2.07, 10.16, 11.47], [-2.07, 8.85, 13.55], [-4.14, 7.5, 13.55], [-4.14, 5.9, 15.62], [-2.07, 10.2, 15.62], [-2.07, 8.85, 17.69], [-4.14, 7.5, 17.69], [-4.14, 5.9, 19.76], [-2.07, 10.2, 19.76], [-2.07, 8.85, 21.83], [-4.14, 7.5, 21.83], [-4.14, 5.9, 23.9], [-2.07, 10.2, 23.9], [-2.1, 8.81, 25.92], [-4.16, 7.47, 26.03], [-4.17, 5.8, 28.09], [-2.12, 10.14, 27.98], [-1.96, 8.7, 29.97], [-4.2, 7.68, 30.03], [-12.42, 17.25, 7.82], [2.07, 4.08, 7.16], [-14.49, 14.74, 9.35], [0.0, 1.6, 9.41], [-12.42, 17.68, 11.51], [2.07, 4.27, 11.47], [2.07, 2.95, 13.55], [0.0, 1.6, 13.55], [0.0, 0.0, 15.62], [2.07, 4.3, 15.62], [2.07, 2.95, 17.69], [0.0, 1.6, 17.69], [0.0, 0.0, 19.76], [2.07, 4.3, 19.76], [2.07, 2.95, 21.83], [0.0, 1.6, 21.83], [0.0, 0.0, 23.9], [2.07, 4.3, 23.9], [-14.52, 14.69, 25.95], [-0.05, 1.57, 25.97], [-12.48, 17.59, 28.0], [2.02, 4.16, 28.04], [1.94, 2.77, 30.11], [-0.11, 1.38, 30.12], [-0.0, 5.46, 7.82], [-2.07, 4.08, 7.16], [-2.07, 2.95, 9.35], [0.0, 7.5, 9.41], [0.0, 5.88, 11.51], [-2.07, 4.27, 11.47], [-2.07, 2.95, 13.55], [0.0, 7.5, 13.55], [-0.0, 5.9, 15.62], [-2.07, 4.3, 15.62], [-2.07, 2.95, 17.69], [0.0, 7.5, 17.69], [-0.0, 5.9, 19.76], [-2.07, 4.3, 19.76], [-2.07, 2.95, 21.83], [0.0, 7.5, 21.83], [-0.0, 5.9, 23.9], [-2.07, 4.3, 23.9], [-2.15, 2.86, 25.92], [-0.07, 7.4, 26.01], [-0.12, 5.63, 27.97], [-2.21, 4.06, 28.05], [-2.29, 2.49, 30.0], [-0.19, 7.01, 30.14], [-1.91, 8.34, 48.22], [-5.58, 9.01, 48.22], [-5.24, 11.36, 48.84], [-4.01, 7.23, 48.84], [-4.02, 5.88, 46.73], [-8.12, 5.93, 46.72], [-7.41, 8.37, 46.62], [-6.07, 4.38, 46.62], [-1.93, 8.82, 44.54], [-6.04, 8.86, 44.53], [-5.35, 11.3, 44.61], [-3.99, 7.34, 44.61], [-4.02, 5.91, 42.52], [-8.16, 5.91, 42.51], [-7.46, 8.36, 42.51], [-6.08, 4.43, 42.52], [-1.95, 8.86, 40.44], [-6.09, 8.86, 40.44], [-5.39, 11.3, 40.44], [-4.01, 7.38, 40.44], [-4.02, 5.91, 38.37], [-8.16, 5.91, 38.37], [-7.46, 8.36, 38.37], [-6.08, 4.43, 38.37], [-1.82, 8.87, 36.31], [-6.17, 8.71, 36.28], [-5.51, 11.12, 36.33], [-3.95, 7.49, 36.37], [-3.8, 5.9, 34.47], [-4.3, 11.29, 34.12], [-7.96, 7.91, 34.66], [-6.02, 4.57, 34.33], [-5.48, 4.35, 31.83], [-6.8, 8.02, 32.56], [-5.91, 10.45, 32.05], [-4.6, 6.81, 32.1], [-7.43, 12.27, 48.22], [-11.1, 12.94, 48.22], [-10.76, 15.29, 48.84], [-9.53, 11.17, 48.84], [-9.54, 9.81, 46.73], [-13.64, 9.86, 46.72], [-12.93, 12.31, 46.62], [-11.59, 8.31, 46.62], [-7.45, 12.75, 44.54], [-11.56, 12.79, 44.53], [-10.87, 15.24, 44.61], [-9.51, 11.28, 44.61], [-9.54, 9.84, 42.52], [-13.68, 9.85, 42.51], [-12.98, 12.29, 42.51], [-11.59, 8.36, 42.52], [-7.47, 12.79, 40.44], [-11.61, 12.8, 40.44], [-10.91, 15.24, 40.44], [-9.52, 11.31, 40.44], [-9.54, 9.84, 38.37], [-13.68, 9.85, 38.37], [-12.98, 12.29, 38.37], [-11.59, 8.36, 38.37], [-7.57, 12.63, 36.41], [-11.57, 12.76, 36.34], [-10.95, 15.22, 36.31], [-9.64, 11.12, 36.19], [-9.95, 9.44, 34.29], [-9.58, 15.58, 34.27], [-13.03, 12.22, 34.36], [-7.81, 13.76, 34.16], [-7.94, 12.08, 32.14], [-12.37, 11.79, 31.97], [-10.42, 16.09, 31.89], [-10.09, 10.51, 31.96], [-12.95, 16.2, 48.22], [-0.06, 5.07, 48.22], [0.28, 7.42, 48.84], [1.51, 3.3, 48.84], [-15.06, 13.74, 46.73], [-2.6, 2.0, 46.72], [-1.89, 4.44, 46.62], [-0.55, 0.45, 46.62], [-12.97, 16.69, 44.54], [-0.52, 4.93, 44.53], [0.17, 7.37, 44.61], [1.53, 3.41, 44.61], [-15.06, 13.78, 42.52], [-2.64, 1.98, 42.51], [-1.94, 4.42, 42.51], [-0.56, 0.5, 42.52], [-12.99, 16.72, 40.44], [-0.57, 4.93, 40.44], [0.13, 7.37, 40.44], [1.51, 3.44, 40.44], [-15.06, 13.78, 38.37], [-2.64, 1.98, 38.37], [-1.94, 4.42, 38.37], [-0.56, 0.5, 38.37], [-12.91, 16.85, 36.24], [-0.27, 5.17, 36.61], [0.37, 7.63, 36.12], [1.64, 3.52, 36.33], [-14.88, 13.98, 34.16], [-2.24, 2.56, 34.19], [-1.49, 5.0, 34.45], [-0.45, 0.77, 34.26], [3.84, 5.51, 32.0], [-0.55, 5.21, 32.03], [-2.63, 3.68, 31.83], [1.79, 3.89, 32.13]], "relaxed_positions_A": [[-12.42, 11.36, 7.82], [-10.35, 15.87, 7.16], [-10.35, 14.74, 9.35], [-12.42, 13.4, 9.41], [-12.42, 11.78, 11.51], [-10.35, 16.06, 11.47], [-10.35, 14.75, 13.55], [-12.42, 13.4, 13.55], [-12.42, 11.8, 15.62], [-10.35, 16.09, 15.62], [-10.35, 14.75, 17.69], [-12.42, 13.4, 17.69], [-12.42, 11.8, 19.76], [-10.35, 16.09, 19.76], [-10.35, 14.75, 21.83], [-12.42, 13.4, 21.83], [-12.42, 11.8, 23.9], [-10.35, 16.09, 23.9], [-10.33, 14.76, 25.95], [-12.41, 13.4, 25.95], [-12.42, 11.84, 28.03], [-10.34, 16.11, 28.0], [-10.33, 14.78, 30.06], [-12.42, 13.47, 30.08], [-4.14, 11.36, 7.82], [-6.21, 9.97, 7.16], [-6.21, 8.85, 9.35], [-8.28, 7.5, 9.41], [-4.14, 11.78, 11.51], [-6.21, 10.16, 11.47], [-6.21, 8.85, 13.55], [-8.28, 7.5, 13.55], [-8.28, 5.9, 15.62], [-6.21, 10.2, 15.62], [-6.21, 8.85, 17.69], [-8.28, 7.5, 17.69], [-8.28, 5.9, 19.76], [-6.21, 10.2, 19.76], [-6.21, 8.85, 21.83], [-8.28, 7.5, 21.83], [-8.28, 5.9, 23.9], [-6.21, 10.2, 23.9], [-6.17, 8.91, 25.99], [-8.22, 7.55, 26.0], [-8.13, 6.09, 28.18], [-6.13, 10.48, 27.93], [-6.16, 9.24, 29.98], [-8.13, 7.74, 30.28], [-8.28, 11.36, 7.82], [-10.35, 9.97, 7.16], [-10.35, 8.85, 9.35], [-8.28, 13.4, 9.41], [-8.28, 11.78, 11.51], [-10.35, 10.16, 11.47], [-10.35, 8.85, 13.55], [-8.28, 13.4, 13.55], [-8.28, 11.8, 15.62], [-10.35, 10.2, 15.62], [-10.35, 8.85, 17.69], [-8.28, 13.4, 17.69], [-8.28, 11.8, 19.76], [-10.35, 10.2, 19.76], [-10.35, 8.85, 21.83], [-8.28, 13.4, 21.83], [-8.28, 11.8, 23.9], [-10.35, 10.2, 23.9], [-10.29, 8.91, 26.0], [-8.23, 13.47, 25.93], [-8.24, 12.02, 28.07], [-10.27, 10.35, 28.03], [-10.18, 9.08, 30.14], [-8.14, 13.64, 30.14], [-4.14, 5.46, 7.82], [-2.07, 9.97, 7.16], [-2.07, 8.85, 9.35], [-4.14, 7.5, 9.41], [-4.14, 5.88, 11.51], [-2.07, 10.16, 11.47], [-2.07, 8.85, 13.55], [-4.14, 7.5, 13.55], [-4.14, 5.9, 15.62], [-2.07, 10.2, 15.62], [-2.07, 8.85, 17.69], [-4.14, 7.5, 17.69], [-4.14, 5.9, 19.76], [-2.07, 10.2, 19.76], [-2.07, 8.85, 21.83], [-4.14, 7.5, 21.83], [-4.14, 5.9, 23.9], [-2.07, 10.2, 23.9], [-2.1, 8.81, 25.92], [-4.16, 7.46, 26.04], [-4.18, 5.77, 28.09], [-2.13, 10.14, 27.97], [-1.97, 8.73, 30.0], [-4.2, 7.66, 30.02], [-12.42, 17.25, 7.82], [2.07, 4.08, 7.16], [-14.49, 14.74, 9.35], [0.0, 1.6, 9.41], [-12.42, 17.68, 11.51], [2.07, 4.27, 11.47], [2.07, 2.95, 13.55], [0.0, 1.6, 13.55], [0.0, 0.0, 15.62], [2.07, 4.3, 15.62], [2.07, 2.95, 17.69], [0.0, 1.6, 17.69], [0.0, 0.0, 19.76], [2.07, 4.3, 19.76], [2.07, 2.95, 21.83], [0.0, 1.6, 21.83], [0.0, 0.0, 23.9], [2.07, 4.3, 23.9], [-14.51, 14.69, 25.95], [-0.04, 1.56, 25.97], [-12.48, 17.6, 28.0], [2.02, 4.16, 28.05], [1.94, 2.78, 30.12], [-0.11, 1.39, 30.14], [-0.0, 5.46, 7.82], [-2.07, 4.08, 7.16], [-2.07, 2.95, 9.35], [0.0, 7.5, 9.41], [0.0, 5.88, 11.51], [-2.07, 4.27, 11.47], [-2.07, 2.95, 13.55], [0.0, 7.5, 13.55], [0.0, 5.9, 15.62], [-2.07, 4.3, 15.62], [-2.07, 2.95, 17.69], [0.0, 7.5, 17.69], [0.0, 5.9, 19.76], [-2.07, 4.3, 19.76], [-2.07, 2.95, 21.83], [0.0, 7.5, 21.83], [0.0, 5.9, 23.9], [-2.07, 4.3, 23.9], [-2.15, 2.86, 25.92], [-0.07, 7.4, 26.01], [-0.12, 5.64, 27.98], [-2.21, 4.06, 28.05], [-2.29, 2.5, 30.0], [-0.18, 7.02, 30.15], [-1.89, 8.33, 48.23], [-5.56, 9.0, 48.23], [-5.22, 11.35, 48.85], [-3.99, 7.23, 48.85], [-4.0, 5.87, 46.74], [-8.1, 5.93, 46.74], [-7.39, 8.37, 46.64], [-6.05, 4.37, 46.64], [-1.91, 8.82, 44.55], [-6.02, 8.86, 44.55], [-5.33, 11.3, 44.62], [-3.97, 7.34, 44.62], [-4.01, 5.91, 42.53], [-8.14, 5.91, 42.53], [-7.44, 8.35, 42.53], [-6.06, 4.42, 42.53], [-1.94, 8.85, 40.46], [-6.07, 8.86, 40.45], [-5.37, 11.3, 40.46], [-3.99, 7.37, 40.46], [-4.01, 5.91, 38.38], [-8.14, 5.91, 38.38], [-7.44, 8.35, 38.38], [-6.06, 4.42, 38.38], [-1.81, 8.86, 36.3], [-6.16, 8.71, 36.27], [-5.5, 11.13, 36.35], [-3.94, 7.5, 36.41], [-3.81, 5.92, 34.49], [-4.31, 11.28, 34.09], [-7.97, 7.9, 34.7], [-6.02, 4.59, 34.38], [-5.46, 4.37, 31.87], [-6.81, 7.98, 32.57], [-5.92, 10.44, 32.06], [-4.58, 6.85, 32.13], [-7.41, 12.26, 48.23], [-11.08, 12.93, 48.23], [-10.74, 15.28, 48.85], [-9.51, 11.16, 48.85], [-9.52, 9.8, 46.74], [-13.62, 9.86, 46.74], [-12.91, 12.3, 46.64], [-11.57, 8.31, 46.64], [-7.43, 12.75, 44.55], [-11.54, 12.79, 44.55], [-10.85, 15.23, 44.62], [-9.49, 11.27, 44.62], [-9.53, 9.84, 42.53], [-13.66, 9.84, 42.53], [-12.96, 12.28, 42.53], [-11.58, 8.35, 42.53], [-7.46, 12.79, 40.46], [-11.59, 12.79, 40.45], [-10.89, 15.23, 40.46], [-9.51, 11.3, 40.46], [-9.53, 9.84, 38.38], [-13.66, 9.84, 38.38], [-12.96, 12.28, 38.38], [-11.58, 8.35, 38.38], [-7.56, 12.62, 36.4], [-11.56, 12.76, 36.32], [-10.94, 15.22, 36.34], [-9.64, 11.12, 36.21], [-9.93, 9.44, 34.27], [-9.58, 15.58, 34.27], [-13.05, 12.22, 34.38], [-7.8, 13.77, 34.17], [-7.93, 12.07, 32.15], [-12.36, 11.8, 31.98], [-10.42, 16.1, 31.91], [-10.09, 10.52, 31.97], [-12.93, 16.2, 48.23], [-0.04, 5.07, 48.23], [0.3, 7.42, 48.85], [1.53, 3.3, 48.85], [-15.04, 13.74, 46.74], [-2.58, 1.99, 46.74], [-1.87, 4.44, 46.64], [-0.53, 0.44, 46.64], [-12.95, 16.68, 44.55], [-0.5, 4.92, 44.55], [0.19, 7.37, 44.62], [1.54, 3.41, 44.62], [-15.05, 13.77, 42.53], [-2.62, 1.98, 42.53], [-1.92, 4.42, 42.53], [-0.54, 0.49, 42.53], [-12.98, 16.72, 40.46], [-0.55, 4.92, 40.45], [0.15, 7.37, 40.46], [1.53, 3.44, 40.46], [-15.05, 13.77, 38.38], [-2.62, 1.98, 38.38], [-1.92, 4.42, 38.38], [-0.54, 0.49, 38.38], [-12.91, 16.85, 36.23], [-0.26, 5.17, 36.6], [0.39, 7.63, 36.14], [1.64, 3.51, 36.34], [-14.88, 13.99, 34.14], [-2.24, 2.56, 34.16], [-1.5, 5.01, 34.47], [-0.45, 0.78, 34.28], [3.83, 5.5, 32.01], [-0.57, 5.23, 32.02], [-2.64, 3.69, 31.83], [1.78, 3.89, 32.14]], "largest_force_eV_per_A": 0.048}, "notes_on_the_results": {"warnings": ["The joined cell has rearranged, moving an atom of S in CdS by 2.6 Å, and another search could end elsewhere."]}, "run_times": ["structure search with the learned potential PET-MAD and D3 (252 atoms): 386 s on 16 vCPUs (AMD EPYC).", "r²SCAN+rVV10 potentials and edges of a bulk crystal in our DFT code, 2 runs (4 atoms): 4 to 5 s each on 16 vCPUs (AMD EPYC, Intel Xeon).", "HSE06 band edges of a bulk crystal in our DFT code, 2 runs (4 atoms): 7 to 23 s each on 16 vCPUs (AMD EPYC, Intel Xeon).", "r²SCAN+rVV10 relaxation of a slab in our DFT code, 5 runs (108 to 252 atoms): 94 to 1,538 s each on 16 vCPUs (Intel Xeon).", "r²SCAN+rVV10 single point of a slab in our DFT code, 2 runs (252 atoms): 335 to 886 s each on 60 vCPUs (AMD EPYC, Intel Xeon).", "r²SCAN+rVV10 single point of a slab in our DFT code, 3 runs (108 to 144 atoms): 189 to 498 s each on 16 vCPUs (Intel Xeon)."]}